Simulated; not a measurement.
{"formula": "La3ZrAl8", "space_group": "R3m", "property": "Bader charges", "method": {"name": "r²SCAN, with Bader's analysis of the density", "program": "our DFT code", "known_error": "In our tests on over 100 crystals, our DFT code's and VASP's mean charges of an element differed by 0.01 e in the median, and by about 0.3 e at most, in perchlorates, where our DFT code's match a calculation with all the electrons."}, "notes": ["Sites are numbered by element in the order of the structure's list, and are given only where an element's atoms differ by 0.05 e or more.", "A Bader charge is not an oxidation state: in a salt it's usually smaller, and in an alloy it also counts how the atoms share the space.", "Our own script averages the atoms' charges, and gives any maximum of the density on a bond between two like atoms of a non-metal or metalloid to those atoms.", "Electrons between the atoms, as in an electride, count as an atom's unless the density has a maximum there."], "values": {"mean_charges_e": {"La": 1.06, "Zr": 1.06, "Al": -0.53}, "charges_of_unlike_sites_e": {"Al1": -0.5, "Al2": -0.59, "Al3": -0.52, "Al4": -0.53}, "mean_basin_volumes_Å3": {"La": 22.9, "Zr": 19.4, "Al": 20.8}}, "structure": {"cell": {"a": 5.638, "c": 27.735}, "sites": [["La", "3a", 0, 0, 0], ["La", "3a", 0, 0, 0.1248], ["La", "3a", 0, 0, 0.4982], ["Zr", "3a", 0, 0, 0.6245], ["Al", "3a", 0, 0, 0.3113], ["Al", "3a", 0, 0, 0.8127], ["Al", "9b", 0.1657, 0.8343, 0.8983], ["Al", "9b", 0.168, 0.832, 0.3917]], "relaxed_in": "r²SCAN", "starting_structure": "a guess, made by putting other elements into a known structure and scaling its cell"}, "ground_state": {"method": "r²SCAN", "program": "our DFT code", "energy_above_hull_meV_per_atom": 67, "magnetic_order": "none"}, "run_times": {"this_property": ["Our DFT code, r²SCAN single point with Bader charges (12 atoms, 392 k-points): 35 s on 4 vCPUs (AMD EPYC)."]}}